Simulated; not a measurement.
{"series": "Selective deposition: each precursor on a layer of IiPr [1,3-diisopropylimidazol-2-ylidene] on bare Cu(111)", "what_changes": "the precursor", "about": "These values are gathered from the members' own records, and the series may have further members that aren't given here. A pair of members is compared in the methods that have both. The methods disagree on it if two put it in opposite orders, each by more than any stated margin, and it's otherwise too close to tell if one is within that margin. Signs are counted likewise. A percentage is null where the mean size is within the margin. Agreement between methods doesn't show that they're right.", "quantities": [{"quantity": "the whole precursor's adsorption energy on the full layer, in eV", "methods_and_checks": ["Plane-wave PAW DFT on slabs in the DFT code. Learned potentials proposed the structures, r²SCAN+rVV10 converged them, and any other method is a single point on those. Energies have no zero-point terms. Each member has the fastest of its searched reactions, by transition-state theory at 250 °C and 10 Pa, so the sort can change along the series. A product can fall back until its by-product leaves, or until a further step uses it up, which is assumed to take a second. An H atom that splits off an arriving molecule on a metal is assumed not to return. The layer is one packing in a small periodic cell, on an ideal slab, and a missing molecule repeats in every cell. A real layer has a range of gaps, and boundaries and dirt, and can spread aside to make room. A co-reactant can also change it, as by hydrolysing a silane's remaining ligands. So these numbers don't say whether a real film grows. No barrier in a layer has been checked against a measurement. Forty cases on layers were searched again, from another seed and with twice the effort. In r²SCAN+rVV10, 76 bound states moved by 0.06 eV on average (5% of the binding), and three were lower by 0.2 to 0.9 eV. 126 reactions' tops moved by 0.15 eV (13% of their mean distance from the gas's level): 12 were lower by 0.2 to 1.3 eV, and 14 higher by 0.2 to 1.0. So the fastest rate at 250 °C moved over a hundredfold on 17 of 75 faces. Both searches share their potentials and their rules for sites, and can miss the same path. These are calculated steps on ideal slabs, and no forecast of whether or where a film grows, even where the methods agree. A rule that we built on such steps called 22 of 50 published cases of selective deposition rightly (44%), where always saying “no selectivity” gets 25."], "members": [{"member": "Hf(NMe₂)₄ [tetrakis(dimethylamido)hafnium]", "r²SCAN+rVV10": -0.92, "rev-vdW-DF2": -0.73, "optB88-vdW": -1.14}, {"member": "HfCl₄ [hafnium tetrachloride]", "note": "It binds more strongly beyond a barrier to its entry.", "r²SCAN+rVV10": -0.55, "rev-vdW-DF2": -0.46, "optB88-vdW": -0.68}, {"member": "Ru(EtCp)₂ [bis(ethylcyclopentadienyl)ruthenium]", "r²SCAN+rVV10": -0.81, "rev-vdW-DF2": -0.68, "optB88-vdW": -0.99}, {"member": "Ru(tmm)(CO)₃ [tricarbonyl(trimethylenemethane)ruthenium]", "r²SCAN+rVV10": -0.48, "rev-vdW-DF2": -0.4, "optB88-vdW": -0.64}], "agreement": {"margin": 0.1, "all methods": {"on_each_member's_sign": {"agree": 4, "disagree": 0}, "on_each_pair's_order": {"agree": 4, "disagree": 0, "too_close_to_tell": 2}}, "rev-vdW-DF2 against r²SCAN+rVV10": {"on_each_member's_sign": {"agree": 4, "disagree": 0}, "on_each_pair's_order": {"agree": 4, "disagree": 0, "too_close_to_tell": 2}, "mean_difference": 0.123, "mean_absolute_difference_as_percent_of_the_mean_size": 17.8, "mean_absolute_difference_in_changes_between_members_as_percent_of_their_mean_size": 23.4}, "optB88-vdW against r²SCAN+rVV10": {"on_each_member's_sign": {"agree": 4, "disagree": 0}, "on_each_pair's_order": {"agree": 5, "disagree": 0, "too_close_to_tell": 1}, "mean_difference": -0.172, "mean_absolute_difference_as_percent_of_the_mean_size": 25.0, "mean_absolute_difference_in_changes_between_members_as_percent_of_their_mean_size": 18.4}}}, {"quantity": "the energy of the fastest reaction's top on the full layer, from the reactants, in eV", "methods_and_checks": ["Plane-wave PAW DFT on slabs in the DFT code. Learned potentials proposed the structures, r²SCAN+rVV10 converged them, and any other method is a single point on those. Energies have no zero-point terms. Each member has the fastest of its searched reactions, by transition-state theory at 250 °C and 10 Pa, so the sort can change along the series. A product can fall back until its by-product leaves, or until a further step uses it up, which is assumed to take a second. An H atom that splits off an arriving molecule on a metal is assumed not to return. The layer is one packing in a small periodic cell, on an ideal slab, and a missing molecule repeats in every cell. A real layer has a range of gaps, and boundaries and dirt, and can spread aside to make room. A co-reactant can also change it, as by hydrolysing a silane's remaining ligands. So these numbers don't say whether a real film grows. No barrier in a layer has been checked against a measurement. Forty cases on layers were searched again, from another seed and with twice the effort. In r²SCAN+rVV10, 76 bound states moved by 0.06 eV on average (5% of the binding), and three were lower by 0.2 to 0.9 eV. 126 reactions' tops moved by 0.15 eV (13% of their mean distance from the gas's level): 12 were lower by 0.2 to 1.3 eV, and 14 higher by 0.2 to 1.0. So the fastest rate at 250 °C moved over a hundredfold on 17 of 75 faces. Both searches share their potentials and their rules for sites, and can miss the same path. These are calculated steps on ideal slabs, and no forecast of whether or where a film grows, even where the methods agree. A rule that we built on such steps called 22 of 50 published cases of selective deposition rightly (44%), where always saying “no selectivity” gets 25."], "members": [{"member": "Hf(NMe₂)₄ [tetrakis(dimethylamido)hafnium]", "note": "Hf(NMe₂)₄ → C₈H₂₃HfN₄* + H*, by C–H scission.", "r²SCAN+rVV10": 0.47, "rev-vdW-DF2": 0.73, "optB88-vdW": 0.42}, {"member": "HfCl₄ [hafnium tetrachloride]", "note": "HfCl₄ → HfCl₃* + Cl*. Its top is a constrained structure, and no saddle.", "r²SCAN+rVV10": -0.29, "rev-vdW-DF2": -0.11, "optB88-vdW": -0.39}, {"member": "Ru(EtCp)₂ [bis(ethylcyclopentadienyl)ruthenium]", "note": "Ru(EtCp)₂ → C₁₄H₁₇Ru* + H*, by C–H scission.", "r²SCAN+rVV10": 1.37, "rev-vdW-DF2": 1.72, "optB88-vdW": 1.43}, {"member": "Ru(tmm)(CO)₃ [tricarbonyl(trimethylenemethane)ruthenium]", "note": "Ru(tmm)(CO)₃ → Ru(tmm)(CO)₂* + CO*. Its top is a constrained structure, and no saddle. Somewhere on its path inhibitors have moved across the face, with no barrier calculated for that.", "r²SCAN+rVV10": 0.29, "rev-vdW-DF2": 0.7, "optB88-vdW": 0.41}], "agreement": {"margin": 0.1, "all methods": {"on_each_member's_sign": {"agree": 4, "disagree": 0}, "on_each_pair's_order": {"agree": 5, "disagree": 0, "too_close_to_tell": 1}}, "rev-vdW-DF2 against r²SCAN+rVV10": {"on_each_member's_sign": {"agree": 4, "disagree": 0}, "on_each_pair's_order": {"agree": 5, "disagree": 0, "too_close_to_tell": 1}, "mean_difference": 0.3, "mean_absolute_difference_as_percent_of_the_mean_size": 49.6, "mean_absolute_difference_in_changes_between_members_as_percent_of_their_mean_size": 15.1}, "optB88-vdW against r²SCAN+rVV10": {"on_each_member's_sign": {"agree": 4, "disagree": 0}, "on_each_pair's_order": {"agree": 5, "disagree": 0, "too_close_to_tell": 1}, "mean_difference": 0.0075, "mean_absolute_difference_as_percent_of_the_mean_size": 13.6, "mean_absolute_difference_in_changes_between_members_as_percent_of_their_mean_size": 14.9}}}, {"quantity": "the whole precursor's adsorption energy on the layer with one molecule missing, in eV", "methods_and_checks": ["Plane-wave PAW DFT on slabs in the DFT code. Learned potentials proposed the structures, r²SCAN+rVV10 converged them, and any other method is a single point on those. Energies have no zero-point terms. Each member has the fastest of its searched reactions, by transition-state theory at 250 °C and 10 Pa, so the sort can change along the series. A product can fall back until its by-product leaves, or until a further step uses it up, which is assumed to take a second. An H atom that splits off an arriving molecule on a metal is assumed not to return. The layer is one packing in a small periodic cell, on an ideal slab, and a missing molecule repeats in every cell. A real layer has a range of gaps, and boundaries and dirt, and can spread aside to make room. A co-reactant can also change it, as by hydrolysing a silane's remaining ligands. So these numbers don't say whether a real film grows. No barrier in a layer has been checked against a measurement. Forty cases on layers were searched again, from another seed and with twice the effort. In r²SCAN+rVV10, 76 bound states moved by 0.06 eV on average (5% of the binding), and three were lower by 0.2 to 0.9 eV. 126 reactions' tops moved by 0.15 eV (13% of their mean distance from the gas's level): 12 were lower by 0.2 to 1.3 eV, and 14 higher by 0.2 to 1.0. So the fastest rate at 250 °C moved over a hundredfold on 17 of 75 faces. Both searches share their potentials and their rules for sites, and can miss the same path. These are calculated steps on ideal slabs, and no forecast of whether or where a film grows, even where the methods agree. A rule that we built on such steps called 22 of 50 published cases of selective deposition rightly (44%), where always saying “no selectivity” gets 25."], "members": [{"member": "Hf(NMe₂)₄ [tetrakis(dimethylamido)hafnium]", "r²SCAN+rVV10": -1.65, "rev-vdW-DF2": -1.04, "optB88-vdW": -1.35}, {"member": "HfCl₄ [hafnium tetrachloride]", "r²SCAN+rVV10": -1.58, "rev-vdW-DF2": -1.11, "optB88-vdW": -1.25}, {"member": "Ru(EtCp)₂ [bis(ethylcyclopentadienyl)ruthenium]", "r²SCAN+rVV10": -1.22, "rev-vdW-DF2": -1.03, "optB88-vdW": -1.36}, {"member": "Ru(tmm)(CO)₃ [tricarbonyl(trimethylenemethane)ruthenium]", "r²SCAN+rVV10": -1.12, "rev-vdW-DF2": -0.5, "optB88-vdW": -0.56}], "agreement": {"margin": 0.1, "all methods": {"on_each_member's_sign": {"agree": 4, "disagree": 0}, "on_each_pair's_order": {"agree": 2, "disagree": 1, "too_close_to_tell": 3}}, "rev-vdW-DF2 against r²SCAN+rVV10": {"on_each_member's_sign": {"agree": 4, "disagree": 0}, "on_each_pair's_order": {"agree": 2, "disagree": 0, "too_close_to_tell": 4}, "mean_difference": 0.472, "mean_absolute_difference_as_percent_of_the_mean_size": 33.9, "mean_absolute_difference_in_changes_between_members_as_percent_of_their_mean_size": 73.3}, "optB88-vdW against r²SCAN+rVV10": {"on_each_member's_sign": {"agree": 4, "disagree": 0}, "on_each_pair's_order": {"agree": 2, "disagree": 1, "too_close_to_tell": 3}, "mean_difference": 0.262, "mean_absolute_difference_as_percent_of_the_mean_size": 23.9, "mean_absolute_difference_in_changes_between_members_as_percent_of_their_mean_size": 109.2}}}, {"quantity": "the energy of the fastest reaction's top on the layer with one molecule missing, from the reactants, in eV", "methods_and_checks": ["Plane-wave PAW DFT on slabs in the DFT code. Learned potentials proposed the structures, r²SCAN+rVV10 converged them, and any other method is a single point on those. Energies have no zero-point terms. Each member has the fastest of its searched reactions, by transition-state theory at 250 °C and 10 Pa, so the sort can change along the series. A product can fall back until its by-product leaves, or until a further step uses it up, which is assumed to take a second. An H atom that splits off an arriving molecule on a metal is assumed not to return. The layer is one packing in a small periodic cell, on an ideal slab, and a missing molecule repeats in every cell. A real layer has a range of gaps, and boundaries and dirt, and can spread aside to make room. A co-reactant can also change it, as by hydrolysing a silane's remaining ligands. So these numbers don't say whether a real film grows. No barrier in a layer has been checked against a measurement. Forty cases on layers were searched again, from another seed and with twice the effort. In r²SCAN+rVV10, 76 bound states moved by 0.06 eV on average (5% of the binding), and three were lower by 0.2 to 0.9 eV. 126 reactions' tops moved by 0.15 eV (13% of their mean distance from the gas's level): 12 were lower by 0.2 to 1.3 eV, and 14 higher by 0.2 to 1.0. So the fastest rate at 250 °C moved over a hundredfold on 17 of 75 faces. Both searches share their potentials and their rules for sites, and can miss the same path. These are calculated steps on ideal slabs, and no forecast of whether or where a film grows, even where the methods agree. A rule that we built on such steps called 22 of 50 published cases of selective deposition rightly (44%), where always saying “no selectivity” gets 25."], "members": [{"member": "Hf(NMe₂)₄ [tetrakis(dimethylamido)hafnium]", "note": "Hf(NMe₂)₄ → C₈H₂₃HfN₄* + H*, by C–H scission.", "r²SCAN+rVV10": -0.8, "rev-vdW-DF2": -0.32, "optB88-vdW": -0.58}, {"member": "HfCl₄ [hafnium tetrachloride]", "note": "HfCl₄ → HfCl₃* + Cl*.", "r²SCAN+rVV10": -1.39, "rev-vdW-DF2": -0.92, "optB88-vdW": -1.05}, {"member": "Ru(EtCp)₂ [bis(ethylcyclopentadienyl)ruthenium]", "note": "Ru(EtCp)₂ → Ru(EtCp)* + EtCp*.", "r²SCAN+rVV10": 0.96, "rev-vdW-DF2": 1.26, "optB88-vdW": 0.95}, {"member": "Ru(tmm)(CO)₃ [tricarbonyl(trimethylenemethane)ruthenium]", "note": "Ru(tmm)(CO)₃ → Ru(tmm)(CO)₂* + CO*.", "r²SCAN+rVV10": -0.72, "rev-vdW-DF2": -0.19, "optB88-vdW": -0.31}], "agreement": {"margin": 0.1, "all methods": {"on_each_member's_sign": {"agree": 4, "disagree": 0}, "on_each_pair's_order": {"agree": 5, "disagree": 0, "too_close_to_tell": 1}}, "rev-vdW-DF2 against r²SCAN+rVV10": {"on_each_member's_sign": {"agree": 4, "disagree": 0}, "on_each_pair's_order": {"agree": 5, "disagree": 0, "too_close_to_tell": 1}, "mean_difference": 0.445, "mean_absolute_difference_as_percent_of_the_mean_size": 46.0, "mean_absolute_difference_in_changes_between_members_as_percent_of_their_mean_size": 9.8}, "optB88-vdW against r²SCAN+rVV10": {"on_each_member's_sign": {"agree": 4, "disagree": 0}, "on_each_pair's_order": {"agree": 5, "disagree": 0, "too_close_to_tell": 1}, "mean_difference": 0.24, "mean_absolute_difference_as_percent_of_the_mean_size": 25.3, "mean_absolute_difference_in_changes_between_members_as_percent_of_their_mean_size": 19.4}}}]}